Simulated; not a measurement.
{"series": "added HX (1.4 per nm², or 2/7 for each (1×1) cell of the unreconstructed face), on bare α-quartz SiO₂(0001), closed by siloxane bridges", "what_changes": "the halogen X", "about": "These values are gathered from the members' own records, and the series may have further members that aren't given here. A pair of members is compared in the methods that have both. The methods disagree on it if two put it in opposite orders, each by more than any stated margin, and it's otherwise too close to tell if one is within that margin. Signs are counted likewise. A percentage is null where the mean size is within the margin. Agreement between methods doesn't show that they're right.", "quantities": [{"quantity": "the mean energy of HX(g) → HX(surface, split or whole), in eV", "methods_and_checks": ["r²SCAN+rVV10, on the lowest structures that a search on learned potentials and DFT's relaxations found. A mean or a change counts from the starting surface. RPBE, rev-vdW-DF2 and HSE06 are single points on the r²SCAN+rVV10 structures and lattice, and of those only rev-vdW-DF2 has dispersion. The cell keeps the untreated lattice, so a modified layer can be strained. Energies have no zero-point, thermal or spin–orbit terms, and none is a barrier. These values haven't been checked against measurements."], "members": [{"member": "F", "note": "Back bonds broken in the cell: 2. Added atoms that lie beneath a neighbour, other than H on N, O or a halogen: 0. Atoms other than H, N, O, S and halogens that lie over 1.2 Å from the starting places that they best match: 2 Si (up to 1.4 Å). Still whole: 0 of the 2 HF.", "r²SCAN+rVV10": -1.39, "RPBE": -1.17, "rev-vdW-DF2": -1.32, "HSE06": -1.24}, {"member": "Cl", "note": "Back bonds broken in the cell: 2. Added atoms that lie beneath a neighbour, other than H on N, O or a halogen: 0. Atoms other than H, N, O, S and halogens that lie over 1.2 Å from the starting places that they best match: 2 Si (up to 1.4 Å). Still whole: 0 of the 2 HCl.", "r²SCAN+rVV10": -0.84, "RPBE": -0.66, "rev-vdW-DF2": -0.83, "HSE06": -0.7}, {"member": "Br", "note": "Back bonds broken in the cell: 2. Added atoms that lie beneath a neighbour, other than H on N, O or a halogen: 0. Atoms other than H, N, O, S and halogens that lie over 1.2 Å from the starting places that they best match: 2 Si (up to 1.4 Å). Still whole: 0 of the 2 HBr.", "r²SCAN+rVV10": -0.76, "RPBE": -0.59, "rev-vdW-DF2": -0.76, "HSE06": -0.62}], "agreement": {"margin": 0.03, "all methods": {"on_each_member's_sign": {"agree": 3, "disagree": 0}, "on_each_pair's_order": {"agree": 3, "disagree": 0}}, "RPBE against r²SCAN+rVV10": {"on_each_member's_sign": {"agree": 3, "disagree": 0}, "on_each_pair's_order": {"agree": 3, "disagree": 0}, "mean_difference": 0.19, "mean_absolute_difference_as_percent_of_the_mean_size": 19.1, "mean_absolute_difference_in_changes_between_members_as_percent_of_their_mean_size": 7.9}, "rev-vdW-DF2 against r²SCAN+rVV10": {"on_each_member's_sign": {"agree": 3, "disagree": 0}, "on_each_pair's_order": {"agree": 3, "disagree": 0}, "mean_difference": 0.0267, "mean_absolute_difference_as_percent_of_the_mean_size": 2.7, "mean_absolute_difference_in_changes_between_members_as_percent_of_their_mean_size": 11.1}, "HSE06 against r²SCAN+rVV10": {"on_each_member's_sign": {"agree": 3, "disagree": 0}, "on_each_pair's_order": {"agree": 3, "disagree": 0}, "mean_difference": 0.143, "mean_absolute_difference_as_percent_of_the_mean_size": 14.4, "mean_absolute_difference_in_changes_between_members_as_percent_of_their_mean_size": 1.6}}}, {"quantity": "the rise of the vacuum level over the slab's inside, in eV", "methods_and_checks": ["r²SCAN+rVV10, on the lowest structures that a search on learned potentials and DFT's relaxations found. A mean or a change counts from the starting surface. RPBE, rev-vdW-DF2 and HSE06 are single points on the r²SCAN+rVV10 structures and lattice, and of those only rev-vdW-DF2 has dispersion. The cell keeps the untreated lattice, so a modified layer can be strained. Energies have no zero-point, thermal or spin–orbit terms, and none is a barrier. These values haven't been checked against measurements. A rebuilt layer's shift of levels depends on the structure that its search ended in, which all the methods share. In 76 such layers a second search moved it by a mean 22% (0.24 eV) in r²SCAN+rVV10, and by up to 2 eV, with a change of sign. It moved 78 plain overlayers' shifts by a mean 4%, and seven of those by 0.05 to 0.5 eV."], "members": [{"member": "F", "r²SCAN+rVV10": -0.04, "RPBE": -0.03, "rev-vdW-DF2": -0.04, "HSE06": -0.03}, {"member": "Cl", "r²SCAN+rVV10": -0.22, "RPBE": -0.2, "rev-vdW-DF2": -0.23, "HSE06": -0.23}, {"member": "Br", "r²SCAN+rVV10": -0.27, "RPBE": -0.26, "rev-vdW-DF2": -0.3, "HSE06": -0.29}], "agreement": {"margin": 0.03, "all methods": {"on_each_member's_sign": {"agree": 2, "disagree": 0, "too_close_to_tell": 1}, "on_each_pair's_order": {"agree": 3, "disagree": 0}}, "RPBE against r²SCAN+rVV10": {"on_each_member's_sign": {"agree": 2, "disagree": 0, "too_close_to_tell": 1}, "on_each_pair's_order": {"agree": 3, "disagree": 0}, "mean_difference": 0.0133, "mean_absolute_difference_as_percent_of_the_mean_size": 7.5, "mean_absolute_difference_in_changes_between_members_as_percent_of_their_mean_size": 4.3}, "rev-vdW-DF2 against r²SCAN+rVV10": {"on_each_member's_sign": {"agree": 3, "disagree": 0}, "on_each_pair's_order": {"agree": 3, "disagree": 0}, "mean_difference": -0.0133, "mean_absolute_difference_as_percent_of_the_mean_size": 7.5, "mean_absolute_difference_in_changes_between_members_as_percent_of_their_mean_size": 13.0}, "HSE06 against r²SCAN+rVV10": {"on_each_member's_sign": {"agree": 2, "disagree": 0, "too_close_to_tell": 1}, "on_each_pair's_order": {"agree": 3, "disagree": 0}, "mean_difference": -0.00667, "mean_absolute_difference_as_percent_of_the_mean_size": 7.5, "mean_absolute_difference_in_changes_between_members_as_percent_of_their_mean_size": 13.0}}}, {"quantity": "the energy to take off H₂O(g), in eV", "methods_and_checks": ["r²SCAN+rVV10. Each value is one local removal from the lowest structure that a search found, with ligands from within 5 Å. What stays behind was only relaxed, so a value is an upper bound, and can jump by several eV between members with the atom that was within reach and how well its hole heals. All the methods share those structures, so their agreement doesn't make such a jump a trend in etching. None has been checked against a measurement. RPBE, rev-vdW-DF2 and HSE06 are single points on the r²SCAN+rVV10 structures and lattice, and of those only rev-vdW-DF2 has dispersion. The cell keeps the untreated lattice, so a modified layer can be strained. Energies have no zero-point, thermal or spin–orbit terms, and none is a barrier."], "members": [{"member": "F", "note": "Bonds cut: 2 Si–O and 2 O–H. It had none of its 2 ligands, and took 2 from other atoms. With the rest in its lowest known form it would be 0.95 eV in r²SCAN+rVV10.", "r²SCAN+rVV10": 5.18, "RPBE": 4.71, "rev-vdW-DF2": 4.98, "HSE06": 5.1}, {"member": "Cl", "note": "Bonds cut: 2 Si–O and 2 O–H. It had none of its 2 ligands, and took 2 from other atoms. With the rest in its lowest known form it would be 1.75 eV in r²SCAN+rVV10.", "r²SCAN+rVV10": 4.97, "RPBE": 4.81, "rev-vdW-DF2": 4.74, "HSE06": 4.94}, {"member": "Br", "note": "Bonds cut: 2 Si–O and 2 O–H. It had none of its 2 ligands, and took 2 from other atoms. With the rest in its lowest known form it would be 1.75 eV in r²SCAN+rVV10.", "r²SCAN+rVV10": 5.19, "RPBE": 5.14, "rev-vdW-DF2": 4.98, "HSE06": 5.17}], "agreement": {"margin": 0.03, "all methods": {"on_each_member's_sign": {"agree": 3, "disagree": 0}, "on_each_pair's_order": {"agree": 1, "disagree": 1, "too_close_to_tell": 1}}, "RPBE against r²SCAN+rVV10": {"on_each_member's_sign": {"agree": 3, "disagree": 0}, "on_each_pair's_order": {"agree": 1, "disagree": 1, "too_close_to_tell": 1}, "mean_difference": -0.227, "mean_absolute_difference_as_percent_of_the_mean_size": 4.4, "mean_absolute_difference_in_changes_between_members_as_percent_of_their_mean_size": 190.9}, "rev-vdW-DF2 against r²SCAN+rVV10": {"on_each_member's_sign": {"agree": 3, "disagree": 0}, "on_each_pair's_order": {"agree": 2, "disagree": 0, "too_close_to_tell": 1}, "mean_difference": -0.213, "mean_absolute_difference_as_percent_of_the_mean_size": 4.2, "mean_absolute_difference_in_changes_between_members_as_percent_of_their_mean_size": 13.6}, "HSE06 against r²SCAN+rVV10": {"on_each_member's_sign": {"agree": 3, "disagree": 0}, "on_each_pair's_order": {"agree": 2, "disagree": 0, "too_close_to_tell": 1}, "mean_difference": -0.0433, "mean_absolute_difference_as_percent_of_the_mean_size": 0.8, "mean_absolute_difference_in_changes_between_members_as_percent_of_their_mean_size": 27.3}}}]}